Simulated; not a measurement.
{"formula": "Sr2Sb2O2Te3", "space_group": "C2/m", "property": "Seebeck coefficient against doping and temperature", "of": {"carriers": "electrons"}, "method": {"name": "Boltzmann equation at a constant relaxation time, on HSE06's bands with spin–orbit coupling, as our own script fitted them to its levels and r²SCAN's", "program": "The DFT code and BoltzTraP2 26.3.1", "known_error": "In our tests on 16 doped crystals with gaps under 1 eV in r²SCAN, it missed 66 measured coefficients by 20 μV/K in the median, and nine in ten by under 70. Our checks add no k-points between the lines that a note describes, so a value can occasionally be off by several times what they show, above all where many bands cross near an edge, as in a supercell."}, "notes": ["The undoped values hang on the gap, and the coefficient above all on the assumption that electrons and holes have the same relaxation time. At 300 K they hold only for a perfect crystal, since a real one's defects can outnumber so few carriers.", "Each mass is that of one parabolic band with as many electrons and the same conductivity or Seebeck coefficient. Those are of the electrons alone, and count the undoped crystal's own among them.", "While one sign of carrier conducts, the coefficient depends on how the relaxation time changes with energy, and not on its length. The second set of values has scattering in proportion to the density of states, which in doped crystals missed measurements by more, nearly always falling short, and sometimes had the wrong sign.", "The highest power factor is sought among the dopings of 10¹⁷ to 10²¹ per cm³ that give the coefficient the carriers' own sign, and leave the Fermi level within 0.5 eV of the gap.", "Doping only moves the Fermi level in the static crystal's bands, which is crude at 10²¹ per cm³. Phonon drag and polarons are left out, and whether the crystal can be so doped or so heated isn't calculated.", "The remaining notes are on the crystal's structure and ground state.", "Without spin–orbit coupling, a narrow gap in r²SCAN+rVV10 of a compound of Sb, Te, Hg or Tl can be too wide as well as too narrow."], "caution": "Some of these results are doubtful; see the notes after them.", "structure": {"cell": {"a": 13.977, "b": 4.225, "c": 9.596, "beta": 121.16}, "sites": [["Sr", "4i", 0.1167, 0, 0.4064], ["Sb", "4i", 0.3103, 0, 0.8535], ["O", "4i", 0.3122, 0, 0.6483], ["Te", "2a", 0, 0, 0], ["Te", "4i", 0.3706, 0, 0.2849]], "relaxed_in": "r²SCAN+rVV10", "starting_structure": "a guess, made by putting other elements into another crystal's structure, and relaxing or resizing it with learned potentials"}, "values": {"net_doping_per_cm3": [1e+18, 1e+19, 1e+20, 1e+21], "seebeck_coefficient_microvolt_per_K": {"300 K": [-522, -325, -141, -49], "600 K": [-525, -412, -222, -90], "900 K": [null, -383, -278, null]}, "seebeck_coefficient_with_scattering_by_density_of_states_microvolt_per_K": {"300 K": [-490, -294, -112, 17], "600 K": [null, -360, -172, -14], "900 K": [220, null, -210, null]}, "seebeck_coefficient_by_axis_microvolt_per_K": {"best conducting": {"300 K": [-521, -323, -138, null], "600 K": [-535, -406, -216, null], "900 K": [-118, -390, -269, null]}, "second": {"300 K": [-525, -328, -144, -62], "600 K": [-521, -421, -232, -107], "900 K": [null, -387, -296, -138]}, "third": {"300 K": [null, null, null, null], "600 K": [null, null, null, null], "900 K": [null, null, null, null]}}, "conductivity_over_relaxation_time_1e18_per_ohm_m_s": {"300 K": [0.091, 0.9, 8.9, null], "600 K": [0.097, 0.86, 8.5, null], "900 K": [null, 0.91, null, null]}, "conductivity_over_relaxation_time_by_axis_1e18_per_ohm_m_s": {"best conducting": {"300 K": [0.19, 1.9, 18, null], "600 K": [0.19, 1.7, 17, null], "900 K": [0.87, 1.7, 15, null]}, "second": {"300 K": [0.083, 0.83, 8.3, 82], "600 K": [0.094, 0.83, 8.2, 79], "900 K": [0.54, 0.94, 8.0, 75]}, "third": {"300 K": [null, null, null, null], "600 K": [null, null, null, null], "900 K": [null, null, null, null]}}, "undoped_seebeck_coefficient_microvolt_per_K": {"300 K": null, "600 K": null, "900 K": null}, "undoped_seebeck_coefficient_with_scattering_by_density_of_states_microvolt_per_K": {"300 K": null, "600 K": 371, "900 K": 247}, "undoped_seebeck_coefficient_by_axis_microvolt_per_K": {"best conducting": {"300 K": null, "600 K": null, "900 K": null}, "second": {"300 K": null, "600 K": null, "900 K": 46}, "third": {"300 K": null, "600 K": null, "900 K": null}}, "undoped_conductivity_over_relaxation_time_1e18_per_ohm_m_s": {"300 K": null, "600 K": null, "900 K": null}, "undoped_conductivity_over_relaxation_time_by_axis_1e18_per_ohm_m_s": {"best conducting": {"300 K": null, "600 K": 0.083, "900 K": 0.86}, "second": {"300 K": null, "600 K": null, "900 K": 0.55}, "third": {"300 K": null, "600 K": null, "900 K": null}}, "undoped_carriers_of_each_sign_per_cm3": {"300 K": 470000000000000.0, "600 K": 2.4e+17, "900 K": 2.7e+18}, "fermi_level_above_the_conduction_band_bottom_eV": {"300 K": [-0.1, -0.03, 0.05, 0.26], "600 K": [-0.24, -0.12, 0.01, 0.24], "900 K": [-0.32, -0.23, -0.05, 0.21]}, "conductivity_mass_in_electron_masses": {"300 K": [0.31, 0.31, 0.32, null], "600 K": [0.33, 0.33, 0.33, null], "900 K": [null, 0.36, null, null]}, "seebeck_mass_in_electron_masses": {"300 K": [1.3, 1.2, 1.2, 1.7], "600 K": [1.2, 1.2, 1.2, 1.6], "900 K": [null, 1.3, 1.3, null]}, "highest_power_factor_over_relaxation_time_1e10_W_per_m_K2_s": {"300 K": null, "600 K": null, "900 K": null}, "doping_at_that_power_factor_per_cm3": {"300 K": null, "600 K": null, "900 K": null}, "seebeck_coefficient_at_that_power_factor_microvolt_per_K": {"300 K": null, "600 K": null, "900 K": null}, "with_a_coefficient_of_at_least_100_microvolt_per_K": {"highest_power_factor_over_relaxation_time_1e10_W_per_m_K2_s": {"300 K": null, "600 K": null}, "doping_at_that_power_factor_per_cm3": {"300 K": null, "600 K": null}, "seebeck_coefficient_at_that_power_factor_microvolt_per_K": {"300 K": null, "600 K": null}}, "gap_of_these_bands_eV": 0.53}, "ground_state": {"method": "r²SCAN+rVV10", "program": "dft", "energy_above_hull_meV_per_atom": 0, "magnetic_order": "none"}, "notes_on_the_results": {"notes": ["The bands are r²SCAN's, corrected by a fit to HSE06's own levels at 41 k-points. Near the edges the fit misses a point that is left out of it by about 5 meV, on average.", "The bands have a gap of 0.53 eV, against a gap of 0.33 eV in r²SCAN with spin–orbit coupling. HSE06 was made self-consistent on a thin k-mesh, which can widen a narrow gap by about 0.05 eV.", "Within 0.3 eV of their bottom, the conduction bands have minima at the zone-boundary point k = (0.5, 0.5, 0) (2 valleys), at a point near k = (0.99, 0.3, 0.01) (2 valleys, 0.05 eV higher), at a point near k = (0.01, 0.07, 0.49) (2 valleys, 0.23 eV higher), at a point near k = (0.95, 0.09, −0.45) (2 valleys, 0.23 eV higher) and further off at other points. Here k is in the reciprocal axes of the conventional cell. Valleys with a barrier of under 15 meV between them count as one. Where two bands cross, the interpolation can make the crossing look like a valley.", "The sums count the calculated bands' states within 1.2 eV of the band edges, with BoltzTraP2's limit on the Fermi function's argument (fd._FD_XMAX) set to 60. For the second set, our script finds the mean squared velocity at each energy in bins of 0.005 meV, on up to eight randomly shifted k-meshes.", "BoltzTraP2 interpolated the bands from 6,837 k-points that symmetry leaves distinct, and misses further points near the edges by about 1 meV. The crystal's lattice planes lie up to 8.2 Å apart, so each k-point near a band edge was put on a line of 16 across the zone, at right angles to those planes. As a check, the sums were repeated with lines of half as many, and with a Fourier series that is smoother from one line to the next, each time with other random shifts. That changes the given tables of Seebeck coefficients and conductivities by 5% or less, with a coefficient's size taken as at least 86 μV/K and at most 500. Any that it changes by over 5%, or doesn't give, is null, as is an axis's coefficient wherever its conductivity is. So is any mass or power factor that rests on one, or itself changes by over 10%, or whose best doping isn't settled. The values along an axis are null wherever it conducts under 2% as well as the best, since the fit's errors of a few meV can exceed the bands' own dispersion along it.", "The undoped crystal's own electrons and holes change the coefficient by 10 μV/K or more up to 10¹⁸ per cm³ at 600 K and up to 10¹⁹ at 900 K, and the second set's often at heavier doping and lower temperature too. Those values hang on the gap, and on giving electrons and holes the same relaxation time.", "The values without an axis are for grains of all orientations side by side. In so low a symmetry the axes are the conductivity's principal ones, which are found anew at each doping and temperature. It can conduct under 5% as well along the third as it does at best, so the coefficient there is of little use, and a few carriers of the other sign can set it."]}, "run_times": {"this_property": ["r²SCAN single point, 2 runs (9 atoms): 10 s (48 k-points) and 15 s (189 k-points) on 4 vCPUs (AMD EPYC).", "r²SCAN single point with band energies (9 atoms, 108 k-points, bands at 180 k-points): 12 s on 16 vCPUs (AMD EPYC).", "r²SCAN single point with band energies, 2 runs (9 atoms, 108 k-points): 16 s (bands at 39 k-points) and 16 s (bands at 15 k-points) on 4 vCPUs (AMD EPYC).", "r²SCAN+SOC single point with band energies, 11 runs (9 atoms, 81 k-points): from 8 s (bands at 6 k-points) to 94 s (bands at 102 k-points) on 16 vCPUs, summing to 6.5 min.", "Gaussian-process model of a hybrid's correction to the bands, 3 runs: 1 to 2 s each on 4 vCPUs (Intel Xeon), summing to 4 s.", "HSE06+SOC single point with band energies, 2 runs (9 atoms, 24 k-points, light settings): 74 s (bands at 18 k-points) and 2.5 min (bands at 12 k-points) on 16 vCPUs.", "r²SCAN+SOC single point with band energies, 47 runs (9 atoms, 81 k-points): from 36 s (bands at 132 k-points) to 3.4 min (bands at 133 k-points) on 16 vCPUs (Intel Xeon), summing to 65 min.", "BoltzTraP2, band interpolation and Boltzmann transport (9 atoms, 4 bands, 6,837 irreducible k-points): 12 min on 32 vCPUs (Intel Xeon).", "BoltzTraP2, band interpolation and Boltzmann transport, 2 runs (9 atoms, 4 bands): 4.8 min (3,425 irreducible k-points) and 10 min (6,837 irreducible k-points) on 16 vCPUs (AMD EPYC).", "BoltzTraP2, band interpolation and search for valleys (9 atoms, 4 bands, 598 irreducible k-points): 36 s on 4 vCPUs (AMD EPYC).", "Together these used 30 vCPU-hours."]}}